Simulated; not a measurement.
{"formula": "CaMgPd5P2", "space_group": "P4/mmm", "property": "orbital make-up of the electronic states", "method": {"name": "r²SCAN, with Löwdin's projections of the states", "program": "our DFT code", "known_error": "In our tests on 61 crystals, our DFT code and VASP agreed within 0.05 eV on a centre and 1 point on a share nine times in ten, but another choice of orbitals often changes a share by 10 to 60% of itself, and typically moves a centre by 0.1 eV, or by 0.3 for an early metal's d and 0.7 for a metal's p."}, "notes": ["Our DFT code projects the states on free atoms' orbitals, made orthogonal by Löwdin's method, and our own script averages over energy, so counts and shares are approximate.", "A shell's centre is the mean energy of the middle 80% of its filled states, over all its element's atoms, and its marks are the means around their 10% and 90% points. Its count includes its share of the bonds, so a formally empty shell has one too.", "Energies are from the Fermi level, and states are counted down to −12 eV, or −17 for P 3p. A shell may have gaps between its marks, so its centre is a mean and needn't be a level. Weight in a distant band can pull a mark far out, and the centre too.", "Densities of states are of both spins, and are converged to about 5%, except beside narrow peaks and in dips. Those at the Fermi level are averaged over about 0.1 eV, so beside a steep edge they take in its tail.", "The rest of the states lies in shells that aren't named, such as most elements' outer s, or in no orbital, as between the atoms. Most metals' empty p shells aren't projected on, so their neighbours' counts and shares take in part of that weight.", "The empty d shell of Ca is projected on for the shares, and not for the counts.", "The d shell of Ca is wide enough to take in part of the neighbours' states, so its weight at the Fermi level can be too high."], "values": {"filled_shells": {"Pd 4d": {"electrons_per_atom": 9.4, "centre_eV": -3.18, "lower_mark_eV": -5.2, "upper_mark_eV": -1.4}, "P 3p": {"electrons_per_atom": 3.8, "centre_eV": -4.67, "lower_mark_eV": -7.6, "upper_mark_eV": -0.8}}, "states_at_the_fermi_level_per_eV_per_atom": 0.23, "mean_states_per_eV_per_atom_in_ranges_from_the_fermi_level": {"−1.5 to 0 eV": 0.55, "−0.3 to 0 eV": 0.27, "0 to 0.3 eV": 0.18, "0 to 1.5 eV": 0.27}, "shares_at_the_fermi_level_percent": {"Pd 4d": 47, "P 3p": 27, "Ca 3d": 8, "the rest": 18}, "states_at_the_fermi_level_per_eV_per_atom_of_its_element": {"Ca 3d": 0.17, "Pd 4d": 0.2, "P 3p": 0.28}}, "structure": {"cell": {"a": 4.08, "c": 8.522}, "sites": [["Ca", "1a", 0, 0, 0], ["Mg", "1b", 0, 0, 0.5], ["Pd", "1d", 0.5, 0.5, 0.5], ["Pd", "4i", 0, 0.5, 0.2735], ["P", "2h", 0.5, 0.5, 0.1277]], "relaxed_in": "r²SCAN", "starting_structure": "a guess, made by putting other elements into another crystal's structure, and relaxing or resizing it with learned potentials"}, "ground_state": {"method": "r²SCAN", "program": "our DFT code", "energy_above_hull_meV_per_atom": 0, "magnetic_order": "none"}, "notes_on_the_results": {"notes": ["Within 1.5 eV of the Fermi level the density of states, per eV and atom and averaged over about 0.1 eV, is highest (0.79) at −1.15 eV. Within 1.5 eV of the Fermi level it is lowest (0.17) at +0.20 eV."]}, "run_times": {"this_property": ["Our DFT code, r²SCAN single point with density of states, 2 runs (9 atoms, 324 k-points, 2,048-point k-mesh for the density of states): 12 to 16 s each on 16 vCPUs (AMD EPYC).", "Of these, the runs added for the analysis of the shells (methods run: r²SCAN) used 4.3 vCPU-minutes.", "Of these, the runs added for the analysis of the Fermi level (methods run: r²SCAN) used 3.2 vCPU-minutes.", "A calculation may also rest on runs that weren't added for it."]}}